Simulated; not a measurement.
{"formula": "Hf2Mn7", "space_group": "C2", "property": "Bader charges", "method": {"name": "r²SCAN, with Bader's analysis of the density", "program": "our DFT code", "known_error": "In our tests on over 100 crystals, our DFT code's and VASP's mean charges of an element differed by 0.01 e in the median, and by about 0.3 e at most, in perchlorates, where our DFT code's match a calculation with all the electrons."}, "notes": ["Sites are numbered by element in the order of the structure's list, and are given only where an element's atoms differ by 0.05 e or more.", "A Bader charge is not an oxidation state: in a salt it's usually smaller, and in an alloy it also counts how the atoms share the space.", "Our own script averages the atoms' charges, and gives any maximum of the density on a bond between two like atoms of a non-metal or metalloid to those atoms.", "Electrons between the atoms, as in an electride, count as an atom's unless the density has a maximum there.", "The values leave out spin–orbit coupling.", "The remaining notes are on the crystal's structure and ground state.", "r²SCAN can give a metal moments that are too large, or that the real one lacks, and can choose the wrong order.", "r²SCAN's large moments on Mn made several metals' volumes over 5% too large in our tests."], "caution": "The crystal's structure or ground state is in some doubt; see the notes after the results.", "structure": {"cell": {"a": 8.704, "b": 5.041, "c": 13.088, "beta": 102.78}, "sites": [["Hf", "4c", 0.07, 0, 0.2081], ["Hf", "4c", 0.1533, 0.9932, 0.4565], ["Mn", "2a", 0, 0.6722, 0], ["Mn", "2b", 0, 0.5053, 0.5], ["Mn", "4c", 0.1108, 0.4859, 0.3351], ["Mn", "4c", 0.1106, 0.5144, 0.8376], ["Mn", "4c", 0.1364, 0.2385, 0.6642], ["Mn", "4c", 0.1414, 0.7477, 0.662], ["Mn", "4c", 0.1615, 0.1383, 0.9993], ["Mn", "4c", 0.2181, 0.511, 0.1619]], "relaxed_in": "r²SCAN", "starting_structure": "a guess, made by putting other elements into a known structure and scaling its cell"}, "values": {"mean_charges_e": {"Hf": 1.24, "Mn": -0.36}, "charges_of_unlike_sites_e": {"Mn1": -0.04, "Mn2": -0.61, "Mn3": -0.53, "Mn4": -0.23, "Mn5": -0.52, "Mn6": -0.54, "Mn7": -0.09, "Mn8": -0.24}, "mean_basin_volumes_Å3": {"Hf": 15.4, "Mn": 15.6}}, "ground_state": {"method": "r²SCAN", "program": "our DFT code", "energy_above_hull_meV_per_atom": 66, "magnetic_order": "antiferromagnetic", "kind_of_order_is_decided_in_this_method": false}, "notes_on_the_results": {"notes": ["The remaining notes are on the crystal's structure and ground state.", "The crystal's relaxation began in space group R-3m with 18 atoms in the primitive cell, and didn't keep that symmetry.", "Another structure of this formula, one built by analogy with a form of Hf₂Co₇, in space group Fmm2, lies 55 meV per atom below the crystal.", "The magnetic order is undecided, since the lowest states are too close to rank with confidence."]}, "run_times": {"this_property": ["Our DFT code, r²SCAN single point with Bader charges (36 atoms, 150 k-points, spin-polarised): 11 min on 16 vCPUs (Intel Xeon)."]}}